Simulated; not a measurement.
{"formula": "Ba2SrTcO6", "space_group": "P2_1/c", "property": "Bader charges", "method": {"name": "r²SCAN, with Bader's analysis of the density", "program": "our DFT code", "known_error": "In our tests on over 100 crystals, our DFT code's and VASP's mean charges of an element differed by 0.01 e in the median, and by about 0.3 e at most, in perchlorates, where our DFT code's match a calculation with all the electrons."}, "notes": ["A Bader charge is not an oxidation state: in a salt it's usually smaller, and in an alloy it also counts how the atoms share the space.", "Our own script averages the atoms' charges, and gives any maximum of the density on a bond between two like atoms of a non-metal or metalloid to those atoms.", "Electrons between the atoms, as in an electride, count as an atom's unless the density has a maximum there.", "The remaining notes are on the crystal's structure and ground state.", "The crystal's structure is within 0.1 Å of space group C2/m.", "Without a U, r²SCAN can turn an insulating oxide or halide with moments into a metal.", "r²SCAN can give a metal moments that are too large, or that the real one lacks, and can choose the wrong order."], "structure": {"cell": {"a": 6.126, "b": 6.007, "c": 10.377, "beta": 125.14}, "sites": [["Ba", "4e", 0.26, 0.003, 0.7538], ["Sr", "2a", 0, 0, 0], ["Tc", "2d", 0.5, 0, 0.5], ["O", "4e", 0.2145, 0.0008, 0.2821], ["O", "4e", 0.3134, 0.7201, 0.0352], ["O", "4e", 0.3247, 0.232, 0.5385]], "relaxed_in": "r²SCAN", "starting_structure": "a guess, made by putting other elements into another crystal's structure, and relaxing or resizing it with learned potentials"}, "values": {"mean_charges_e": {"Ba": 1.59, "Sr": 1.57, "Tc": 2.56, "O": -1.22}, "mean_basin_volumes_Å3": {"Ba": 23.7, "Sr": 15.3, "Tc": 8.8, "O": 14.1}}, "ground_state": {"method": "r²SCAN", "program": "our DFT code", "energy_above_hull_meV_per_atom": 0, "magnetic_order": "ferromagnetic"}, "run_times": {"this_property": ["Our DFT code, r²SCAN single point with Bader charges (20 atoms, 288 k-points, spin-polarised): 10 min on 16 vCPUs (Intel Xeon)."]}}